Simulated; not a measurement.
{"formula": "Ca4Ag5Sn3", "space_group": "Cm", "property": "Bader charges", "method": {"name": "r²SCAN, with Bader's analysis of the density", "program": "our DFT code", "known_error": "In our tests on over 100 crystals, our DFT code's and VASP's mean charges of an element differed by 0.01 e in the median, and by about 0.3 e at most, in perchlorates, where our DFT code's match a calculation with all the electrons."}, "notes": ["Sites are numbered by element in the order of the structure's list, and are given only where an element's atoms differ by 0.05 e or more.", "A Bader charge is not an oxidation state: in a salt it's usually smaller, and in an alloy it also counts how the atoms share the space.", "Our own script averages the atoms' charges, and gives any maximum of the density on a bond between two like atoms of a non-metal or metalloid to those atoms.", "Electrons between the atoms, as in an electride, count as an atom's unless the density has a maximum there.", "The values leave out spin–orbit coupling."], "values": {"mean_charges_e": {"Ca": 1.4, "Ag": -0.7, "Sn": -0.7}, "charges_of_unlike_sites_e": {"Ag1": -0.68, "Ag2": -0.68, "Ag3": -0.77, "Ag4": -0.7, "Ag5": -0.7, "Sn1": -0.73, "Sn2": -0.71, "Sn3": -0.65}, "mean_basin_volumes_Å3": {"Ca": 15.0, "Ag": 27.2, "Sn": 32.1}}, "structure": {"cell": {"a": 11.184, "b": 4.783, "c": 10.976, "beta": 95.72}, "sites": [["Ca", "2a", 0, 0, 0], ["Ca", "2a", 0.209, 0, 0.2796], ["Ca", "2a", 0.5028, 0, 0.4843], ["Ca", "2a", 0.7082, 0, 0.7845], ["Ag", "2a", 0.2068, 0, 0.576], ["Ag", "2a", 0.4164, 0, 0.7884], ["Ag", "2a", 0.4976, 0, 0.1889], ["Ag", "2a", 0.7127, 0, 0.0814], ["Ag", "2a", 0.9183, 0, 0.2789], ["Sn", "2a", 0.2941, 0, 0.9964], ["Sn", "2a", 0.7982, 0, 0.4926], ["Sn", "2a", 0.9976, 0, 0.6961]], "relaxed_in": "r²SCAN", "starting_structure": "a guess, made by putting other elements into a known structure and scaling its cell"}, "ground_state": {"method": "r²SCAN", "program": "our DFT code", "energy_above_hull_meV_per_atom": 14, "magnetic_order": "none"}, "run_times": {"this_property": ["Our DFT code, r²SCAN single point with Bader charges (12 atoms, 384 k-points): 34 s on 16 vCPUs (AMD EPYC)."]}}